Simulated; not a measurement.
{"formula": "Mn2Pd9Al", "space_group": "P4/mmm", "property": "plasma frequency and Fermi velocity", "method": {"name": "r²SCAN", "program": "The DFT code and BoltzTraP2 26.3.1", "known_error": "In our tests on 28 metals, its plasma frequencies missed the measured ones by 13% in the median and were mostly too high, most of all in the magnets Fe and FeSn, at 1.7 and 2.6 times the measured."}, "notes": ["The sums over the Fermi surface are at 300 K, without spin–orbit coupling. The plasma frequency is Drude's, unscreened. All electrons are taken to have one mean free path λ, which isn't calculated. Correlations that make electrons heavier are left out.", "These are the figures of the magnetic order that is given, and can change much with that order.", "The remaining notes are on the crystal's structure and ground state.", "r²SCAN can give a metal moments that are too large, or that the real one lacks, and can choose the wrong order."], "caution": "Some of these results are doubtful; see the notes after them.", "structure": {"cell": {"a": 3.901, "c": 11.601}, "sites": [["Mn", "2g", 0, 0, 0.3318], ["Pd", "1c", 0.5, 0.5, 0], ["Pd", "2e", 0, 0.5, 0.5], ["Pd", "2h", 0.5, 0.5, 0.332], ["Pd", "4i", 0, 0.5, 0.1632], ["Al", "1a", 0, 0, 0]], "relaxed_in": "r²SCAN", "starting_structure": "a guess, made by putting other elements into a known structure and scaling its cell"}, "values": {"plasma_frequency_eV": 3.66, "rms_fermi_velocity_1e5_m_per_s": 3.07, "resistivity_times_mean_free_path_1e-16_ohm_m2": 13.5, "lowest_plasma_frequency_eV": 2.79, "highest_plasma_frequency_eV": 4.03, "resistivity_times_mean_free_path_along_best_axis_1e-16_ohm_m2": 11.3, "resistivity_times_mean_free_path_along_worst_axis_1e-16_ohm_m2": 22.5}, "ground_state": {"method": "r²SCAN", "program": "dft", "energy_above_hull_meV_per_atom": 17, "magnetic_order": "antiferromagnetic", "kind_of_order_is_decided_in_this_method": false}, "notes_on_the_results": {"notes": ["The plasma frequency is 4.03 eV in the ab plane and 2.79 along c, with a root mean square of 3.66. On their own k-mesh, these sums have 0.80 states per eV and atom at the Fermi level.", "The resistivity times λ is 11.3 × 10⁻¹⁶ Ω m² in the ab plane and 22.5 along c, with a harmonic mean of 13.5.", "A check of the slopes at some points suggests that the interpolation makes the plasma frequency about 5% too low.", "The remaining notes are on the crystal's structure and ground state.", "The magnetic order is undecided, since the lowest states are too close to rank with confidence."]}, "run_times": {"this_property": ["r²SCAN single point with band energies, 74 runs (24 atoms, 324 k-points, spin-polarised): from 48 s (bands at 143 k-points) to 5.3 min (bands at 198 k-points) on 16 vCPUs, summing to 2.9 h.", "BoltzTraP2, band interpolation and Boltzmann transport, 6 runs (24 atoms, 36 bands): from 8 s (36 irreducible k-points) to 88 s (2,686 irreducible k-points) on 4 vCPUs (AMD EPYC), summing to 2.5 min.", "BoltzTraP2, band interpolation and Boltzmann transport (24 atoms, 36 bands, 7,140 irreducible k-points): 5.0 min on 32 vCPUs (AMD EPYC).", "Together these used 49 vCPU-hours."]}}